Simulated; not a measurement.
{"property": "segregation of a dopant, solute or vacancy to a planar fault", "host": "NiAl", "host_structure": "B2", "fault": "antiphase boundary on (1 1 2), with a shift of 1/2[1 1 -1]", "guest": "Pt on a site of Al", "series": ["Guests on sites of Al at the antiphase boundary on (1 1 2), with a shift of 1/2[1 1 -1] in B2 NiAl"], "definition": "A segregation energy is that of the cell with the guest at a site, less that with it at the reference, 12.3 Å from the fault's middle. A negative one means that the fault binds the guest.", "method": "r²SCAN, with plane waves and PAW, in a fixed periodic cell of 168 sites, in which the faults lie 25 Å apart and the guest 8.1 Å from its images. The learned potential PET-MAD, which knows no charge, relaxed 15 starts, with the guest or its neighbours pushed off each site. r²SCAN relaxed every atom, from each ideal site, keeping each start's symmetry. The plane waves faded out smoothly about a cutoff of 570 eV, with Gaussian smearing of 0.2 eV, and energies are taken to zero width. It was relaxed on 3×3×1 k-points, and its energy is on 9×7×2. The DFT code's search for lower electronic states ran on each final structure, on the coarser mesh, and included magnetic ones. PBEsol and RPBE repeated the main sites as single points on r²SCAN's structures, at 360 and 360 eV. The structures were scaled by 0.999 for PBEsol and 1.018 for RPBE, which brings the pure host to that functional's own volume. There is no spin–orbit coupling, and no vibration or temperature. Neighbours are listed out to 3.03 Å, or to 1.22 times the nearest one's distance if that is more.", "known_errors": "These segregation energies haven't been checked against measurements. Wider or longer cells, or denser k-meshes, moved the energies of ten substitutional solutes in nonmagnetic elemental metals by 0.005 eV (5%) on average, and at most by 0.02. Larger cells weren't tried in compounds. A search with three times the starts and no symmetry changed one of 13 cases drawn at random, none of them an interstitial, by over 0.01 eV. That was Ni in TiN, by 0.06, which can leave its site in several directions. A metal's expansion is an estimate, corrected by the finer mesh's stress and a guessed stiffness, and can differ by 0.05 Å from its relaxed structure's.", "doubts": ["Some of these results are doubtful; see the notes after them."], "segregation_energy_on_the_site_nearest_the_fault's_middle_eV": {"r2SCAN": -0.8, "PBEsol": -0.708, "RPBE": -0.704}, "agreement": "The methods agree on the sign. They span 0.096, or 13% of their mean size.", "sites": [{"height_ang": -0.64, "segregation_energy_eV": {"r2SCAN": -0.8, "PBEsol": -0.708, "RPBE": -0.704}, "r2SCAN": {"without_the_guest": {"neighbours_ang": "2 Ni at 2.422, 1 Ni at 2.462, 1 Ni at 2.471, 1 Ni at 2.496, 1 Al at 2.655, 2 Al at 2.712, 2 Ni at 2.738, 1 Al at 2.740, 2 Al at 3.000", "bader_charge_e": 1.58}, "neighbours_ang": "1 Al at 2.479, 2 Al at 2.532, 1 Ni at 2.599, 2 Ni at 2.614, 1 Ni at 2.656, 1 Ni at 2.692, 1 Al at 2.852, 2 Ni at 2.859, 2 Al at 2.892, 1 Ni at 2.902", "move_off_the_site_ang": 0.23, "bader_charge_e": -2.06, "segregation_on_the_coarser_mesh_eV": -0.806}}, {"height_ang": -1.78, "segregation_energy_eV": {"r2SCAN": -0.341, "PBEsol": -0.3, "RPBE": -0.297}, "r2SCAN": {"without_the_guest": {"neighbours_ang": "1 Ni at 2.448, 3 Ni at 2.457, 2 Ni at 2.483, 1 Ni at 2.513, 1 Al at 2.655, 2 Al at 2.797, 1 Al at 2.883, 1 Ni at 2.982, 2 Al at 3.000", "bader_charge_e": 1.8}, "neighbours_ang": "1 Al at 2.457, 2 Ni at 2.596, 1 Ni at 2.607, 1 Ni at 2.612, 2 Ni at 2.643, 1 Ni at 2.687, 2 Al at 2.784, 2 Al at 2.796, 1 Al at 2.930, 1 Ni at 2.973", "move_off_the_site_ang": 0.18, "bader_charge_e": -1.72, "segregation_on_the_coarser_mesh_eV": -0.336}}, {"height_ang": -2.92, "segregation_energy_eV": {"r2SCAN": -0.305}, "r2SCAN": {"without_the_guest": {"neighbours_ang": "1 Ni at 2.468, 4 Ni at 2.478, 2 Ni at 2.495, 1 Ni at 2.602, 1 Al at 2.740, 2 Al at 2.797, 1 Al at 2.849, 2 Al at 2.888", "bader_charge_e": 1.93}, "neighbours_ang": "1 Al at 2.505, 1 Ni at 2.580, 2 Ni at 2.603, 2 Ni at 2.615, 2 Al at 2.627, 2 Ni at 2.655, 1 Ni at 2.733, 1 Al at 2.767, 2 Al at 2.911", "move_off_the_site_ang": 0.08, "segregation_on_the_coarser_mesh_eV": -0.31}}, {"height_ang": -11.12, "segregation_energy_eV": {"r2SCAN": 0.006}, "r2SCAN": {"without_the_guest": {"neighbours_ang": "8 Ni at 2.481, 6 Al at 2.863", "bader_charge_e": 1.94}, "neighbours_ang": "6 Ni at 2.598, 2 Ni at 2.607, 4 Al at 2.777, 2 Al at 2.797", "move_off_the_site_ang": 0.0, "bader_charge_e": -1.48, "segregation_on_the_coarser_mesh_eV": -0.001}}, {"height_ang": -12.29, "role": "the reference", "stands_at_eV": 0.0, "r2SCAN": {"without_the_guest": {"neighbours_ang": "8 Ni at 2.481, 6 Al at 2.863", "bader_charge_e": 1.94}, "neighbours_ang": "6 Ni at 2.599, 2 Ni at 2.605, 4 Al at 2.778, 2 Al at 2.796", "move_off_the_site_ang": 0.0, "bader_charge_e": -1.48}}], "relaxation_volume_at_the_reference_from_the_cell's_pressure_r2SCAN_ang3": 2.8, "clean_fault_r2SCAN": {"energy_mJ_per_m2": 826, "expansion_along_the_normal_ang": 0.14, "volume_for_each_site_ang3": 11.81}, "perfect_crystal_r2SCAN": {"space_group": "Pm-3m (221)", "unstrained_cell_to_which_the_indices_refer": {"a_ang": 2.864, "b_ang": 2.864, "c_ang": 2.864, "alpha": 90.0, "beta": 90.0, "gamma": 90.0}, "bulk_modulus_at_fixed_shape_and_sites_GPa": 176}, "structures_r2SCAN": {"about": "The atoms are those nearest the guest, in Å from it, with z along the fault's normal.", "cell_ang": [[8.1, 0.0, 0.0], [0.0, 9.921, 0.0], [-2.025, -2.5, 24.695]], "at_a_height_of_-0.64_ang": ["Pt 0.000 0.000 0.000", "Al -0.001 -0.932 2.297", "Al 2.011 0.925 1.230", "Al -2.011 0.925 1.231", "Ni -0.001 2.598 -0.060", "Ni 2.073 -0.808 -1.370", "Ni -2.074 -0.811 -1.370", "Ni -0.002 -2.655 -0.011", "Ni 0.000 0.851 -2.554", "Al 0.000 -1.614 -2.351", "Ni 2.104 -1.574 1.128", "Ni -2.106 -1.573 1.127", "Al -1.962 1.684 -1.293", "Al 1.962 1.686 -1.293", "Ni 0.000 1.618 2.409", "Al 2.021 -3.250 -1.303", "Ni 2.016 -0.007 3.505", "Ni -2.017 -0.007 3.506", "Al -2.022 -3.251 -1.303", "Al 4.050 -0.232 -0.154", "Al 0.000 3.315 -2.466", "Ni 0.000 -3.388 2.410", "Al 2.038 0.010 -3.638", "Al -2.038 0.009 -3.638", "Ni 2.097 3.426 1.149", "Ni -2.097 3.427 1.149"], "at_the_reference": ["Pt 0.000 0.000 0.000", "Ni -0.001 2.598 0.007", "Ni 0.001 -2.598 -0.007", "Ni -2.111 0.879 1.237", "Ni -2.111 -0.878 -1.238", "Ni 2.111 0.878 1.238", "Ni 2.111 -0.879 -1.237", "Ni -0.002 0.862 -2.458", "Ni 0.002 -0.862 2.458", "Al -1.968 -1.597 1.135", "Al 1.968 1.597 -1.135", "Al -1.969 1.597 -1.135", "Al 1.969 -1.597 1.135", "Al 0.000 -1.612 -2.285", "Al 0.000 1.612 2.285", "Al 4.050 0.000 0.000", "Al 0.000 3.318 -2.350", "Al 0.000 -3.318 2.350", "Al -2.035 0.006 3.531", "Al 2.035 -0.006 -3.530", "Al -2.037 -0.007 -3.531", "Al 2.037 0.007 3.531", "Al -2.038 3.334 1.177", "Al -2.038 -3.334 -1.177", "Al 2.038 3.334 1.177", "Al 2.038 -3.334 -1.177"]}, "notes_on_the_results": {"doubts": ["The guest made whole atomic planes slide, by up to 0.25 Å, which a lone guest couldn't do, so its energy there may be too low."]}, "run_times": ["r²SCAN relaxation of the perfect crystal, in the DFT code (2 atoms): 16 s on 8 vCPUs (AMD EPYC).", "a search of a boundary's structures on the learned potential PET-MAD (42 atoms): 54 s on 16 vCPUs (AMD EPYC).", "r²SCAN relaxation of a fault, with single points of it and of the perfect crystal, in the DFT code (42 atoms): 952 s on 16 vCPUs (AMD EPYC).", "a search of a guest's sites and forms on the learned potential PET-MAD (168 atoms): 91 s on 16 vCPUs (AMD EPYC).", "r²SCAN runs of the wide cell without a guest, in the DFT code, 2 runs (168 atoms): 634 to 805 s each on 16 vCPUs (Intel Xeon, Intel Xeon 6975P-C).", "r²SCAN relaxation and single point of a guest at one site, in the DFT code, 5 runs (168 atoms): 991 to 2,180 s each on 32 vCPUs (AMD EPYC, Intel Xeon).", "PBEsol search for the perfect crystal's volume, in the DFT code (2 atoms): 5 s on 8 vCPUs (AMD EPYC).", "PBEsol single points on r²SCAN's structures, in the DFT code, 3 runs (168 atoms): 515 to 1,158 s each on 16 vCPUs (Intel Xeon).", "RPBE search for the perfect crystal's volume, in the DFT code (2 atoms): 7 s on 8 vCPUs (AMD EPYC).", "RPBE single points on r²SCAN's structures, in the DFT code (168 atoms): 492 s on 16 vCPUs (AMD EPYC).", "RPBE single points on r²SCAN's structures, in the DFT code, 2 runs (168 atoms): 620 to 752 s each on 32 vCPUs (AMD EPYC 9755, Intel Xeon)."]}